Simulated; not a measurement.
{"formula": "Sc10Al3Sb3", "space_group": "P-62m", "property": "orbital make-up of the electronic states", "method": {"name": "r²SCAN, with Löwdin's projections of the states", "program": "our DFT code", "known_error": "In our tests on 61 crystals, our DFT code and VASP agreed within 0.05 eV on a centre and 1 point on a share nine times in ten, but another choice of orbitals often changes a share by 10 to 60% of itself, and typically moves a centre by 0.1 eV, or by 0.3 for an early metal's d and 0.7 for a metal's p."}, "notes": ["Our DFT code projects the states on free atoms' orbitals, made orthogonal by Löwdin's method, and our own script averages over energy, so counts and shares are approximate.", "A shell's centre is the mean energy of the middle 80% of its filled states, over all its element's atoms, and its marks are the means around their 10% and 90% points. Its count includes its share of the bonds, so a formally empty shell has one too.", "Energies are from the Fermi level, and states are counted down to −17 eV. A shell may have gaps between its marks, so its centre is a mean and needn't be a level. Weight in a distant band can pull a mark far out, and the centre too.", "Densities of states are of both spins, and are converged to about 5%, except beside narrow peaks and in dips. Those at the Fermi level are averaged over about 0.1 eV, so beside a steep edge they take in its tail.", "The rest of the states lies in shells that aren't named, such as most elements' outer s, or in no orbital, as between the atoms. Most metals' empty p shells aren't projected on, so their neighbours' counts and shares take in part of that weight.", "The d shell of Sc is wide enough to take in part of the neighbours' states, so its weight in the filled states and at the Fermi level can be too high.", "These states are calculated without spin–orbit coupling, which would split Sb 5p."], "caution": "The crystal's structure or ground state is in some doubt; see the notes after the results.", "structure": {"cell": {"a": 8.3, "c": 6}, "sites": [["Sc", "3f", 0.2375, 0, 0], ["Sc", "3g", 0.7637, 0, 0.5], ["Sc", "4h", "1/3", "2/3", 0.2406], ["Al", "3f", 0.6053, 0, 0], ["Sb", "3g", 0.3979, 0, 0.5]], "relaxed_in": "r²SCAN", "starting_structure": "a guess, made by putting other elements into another crystal's structure, and relaxing or resizing it with learned potentials"}, "values": {"filled_shells": {"Sc 3d": {"electrons_per_atom": 1.9, "centre_eV": -1.39, "lower_mark_eV": -4.4, "upper_mark_eV": -0.2}, "Al 3p": {"electrons_per_atom": 2.8, "centre_eV": -1.61, "lower_mark_eV": -4.3, "upper_mark_eV": -0.5}, "Sb 5s": {"electrons_per_atom": 1.5, "centre_eV": -10.19, "lower_mark_eV": -10.6, "upper_mark_eV": -7.7}, "Sb 5p": {"electrons_per_atom": 3.9, "centre_eV": -3.4, "lower_mark_eV": -5.1, "upper_mark_eV": -1.7}}, "states_at_the_fermi_level_per_eV_per_atom": 0.66, "mean_states_per_eV_per_atom_in_ranges_from_the_fermi_level": {"−1.5 to 0 eV": 0.83, "−0.3 to 0 eV": 0.79, "0 to 0.3 eV": 0.65, "0 to 1.5 eV": 0.9}, "shares_at_the_fermi_level_percent": {"Sc 3d": 82, "Al 3p": 8, "Sb 5p": 2, "the rest": 8}, "states_at_the_fermi_level_per_eV_per_atom_of_its_element": {"Sc 3d": 0.88, "Al 3p": 0.27, "Sb 5s": 0.007, "Sb 5p": 0.059}}, "ground_state": {"method": "r²SCAN", "program": "our DFT code", "energy_above_hull_meV_per_atom": 13, "magnetic_order": "ferromagnetic", "kind_of_order_is_decided_in_this_method": false}, "notes_on_the_results": {"notes": ["Within 1.5 eV of the Fermi level the density of states, per eV and atom and averaged over about 0.1 eV, is highest (1.25) at +1.00 eV. Within 1.5 eV of the Fermi level it is lowest (0.55) at the lower end of that range.", "The remaining notes are on the crystal's structure and ground state.", "The magnetic order is undecided, since the lowest states are too close to rank with confidence. DFT often gives a metal weak moments that the real one lacks, so this one's may not be real."]}, "run_times": {"this_property": ["Our DFT code, r²SCAN single point with density of states (16 atoms, 150 k-points, 891-point k-mesh for the density of states, spin-polarised): 1.7 min on 16 vCPUs (AMD EPYC)."]}}